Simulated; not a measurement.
{"material": "Fm-3m AgBr(100) on Pm-3m CsHgF₃(100)", "family": "junctions of semiconductors and insulators", "design": {"substrate": "CsHgF3", "film": "AgBr", "fit": 1}, "method": "One abrupt interface between two stoichiometric slabs in vacuum, at 0 K, with the film strained to the substrate. Each crystal was relaxed beforehand in r²SCAN+rVV10 in VASP. The learned potential PET-MAD ranked its faces and endings, and with D3 chose the arrangement, and but for a ferromagnet set the film's thinning and inner displacements and each slab's far face, which DFT holds as they are. r²SCAN+rVV10 in our DFT code (PAW, 480 eV, dipole correction) relaxed up to 6 Å on each side of the interface, and the same atoms of each slab alone, for up to three pairs of endings. The values are those of the pair with the highest work of separation less what its two cuts cost in the potential. Band edges are those of the unstrained bulk crystals in HSE06, plus any spin–orbit shift from r²SCAN in VASP, lined up by the atoms' potentials in each slab's middle, and followed to the interface along any field there.", "check_against_measurements": {"summary": "The valence offsets were compared with published measurements on 103 pairs, whatever face was measured, and the conduction offsets on 40, many of them derived from measured gaps. They were 0.91 and 0.93 eV off (root mean square). Half of the valence offsets were within 0.38 eV, but 19 missed by over 1 eV, and the worst by 3.9 eV. Sorted afterwards, those with a face that is said to be made neutral by a partly filled plane, or with a warning of a field, did no better than predicting no change, and those with a gap of over 6 eV were about 1.2 eV off. The work and the dipole are unchecked. About a fifth of the library was added after this comparison: most of its magnets, ordered alloys and semimetals, every crystal of over 24 atoms, and those with Pr, Nd or a noble gas.", "properties": {"valence offset": {"bar": "missed, with a mean error in a change of 0.92 eV, against a bar of 0.35 and 1.76 for predicting no change", "least_change_taken_as_resolved": "0.95 eV"}, "conduction offset": {"bar": "missed, with a mean error in a change of 0.70 eV, against a bar of 0.35 and 1.42 for predicting no change", "least_change_taken_as_resolved": "0.95 eV"}}}, "known_limit": "Where a line on other endings gives only their values, their warnings weren't printed. Such an ending may have a field, charge in its bands, next to no gap or rearranged atoms, as about half of those in a test of junctions did. Our DFT code often warns that a k-mesh, which is shifted off Γ, lacks the crystal's symmetry. For 107 bulk crystals with that warning, the HSE06 gaps were within 0.1 eV of VASP's. Its effect on the slabs is untested.", "warnings": ["Nothing tests whether the two crystals would react, or whether this interface could be grown. Other faces, endings or oxygen contents can give very different values."], "caution": "Some of these results are doubtful; see the notes after them.", "substrate": {"formula": "CsHgF3", "space_group": "Pm-3m", "lattice_lengths_A": [4.573, 4.573, 4.573], "face": "(100)", "cells_in_the_ending": 1, "outer_planes_before_relaxing": "HgF₂, CsF at 2.3 Å", "hse06_gap_eV": 2.33, "spin_orbit_coupling_included": true, "bare_ionisation_energy_eV": 6.81, "bare_electron_affinity_eV": 4.48}, "film": {"formula": "AgBr", "space_group": "Fm-3m", "lattice_lengths_A": [5.74, 5.74, 5.74], "face": "(100)", "cells_in_the_ending": 1, "outer_planes_before_relaxing": "AgBr, AgBr at 2.9 Å", "hse06_gap_eV": 1.94, "spin_orbit_coupling_included": true, "bare_ionisation_energy_eV": 6.03, "bare_electron_affinity_eV": 4.09}, "fit": "5 cells of AgBr(100) on 4 of CsHgF₃(100), with [031] along [010], in 83.6 Å² and 180 atoms; the film is strained by +0.8% and +0.8% in the plane and −0.5% along its normal", "values": {"valence_offset_eV": 0.9, "conduction_offset_eV": 0.51, "work_of_separation_J_per_m2": 0.59, "shortest_distance_across_A": 2.53, "interface_dipole_eV": 0.12, "alignment": "staggered (type II), with the lower conduction edge in CsHgF₃ and the higher valence edge in AgBr"}, "standard_errors": {}, "definitions": {"valence_offset_eV": "The film's valence edge less the substrate's.", "conduction_offset_eV": "The film's conduction edge less the substrate's.", "work_of_separation_J_per_m2": "The energy to part the interface into two relaxed slabs, with the film still strained.", "shortest_distance_across_A": "The shortest distance between an atom of the substrate and one of the film.", "interface_dipole_eV": "How far joining raises the film's levels against the substrate's, from where a common vacuum level puts them."}, "search": ["the learned potential PET-MAD, with D3's dispersion, relaxed 32 placings of 2 pairs of endings, and has a work of separation of 0.50 J/m² for this one", "CsHgF₃ ends, before relaxing and in one cell of its face, in HgF₂, CsF at 2.3 Å", "AgBr ends, before relaxing and in one cell of its face, in AgBr, AgBr at 2.9 Å"], "other_endings": ["in the same DFT with CsHgF₃ ending in CsF, HgF₂ at 2.3 Å, which ranks 0.35 J/m² behind: valence offset +1.69 eV, conduction offset +1.30 eV, dipole +1.76 eV and work of separation 0.31 J/m²"], "bonding": "shortest distance across 2.53 Å (Ag–F, the film's atom first); contacts within 1.17 times their covalent radii and 0.7 Å of both atoms' shortest: Br–Hg 4.8 per nm² at 2.80–2.82 Å, Ag–Hg 4.8 per nm² at 3.00–3.02 Å", "structure": {"cell_A": [[9.145, 0.0, 0.0], [0.0, 9.145, 0.0], [0.0, 0.0, 57.6]], "symbols": "Cs F Hg F F Cs F Hg F F Cs F Hg F F Cs F Hg F F Cs F Hg F F Cs F Hg F F Cs F Hg F F Cs F Hg F F Cs F Hg F F Cs F Hg F F Cs F Hg F F Cs F Hg F F Cs F Hg F F Cs F Hg F F Cs F Hg F F Cs F Hg F F Cs F Hg F F Cs F Hg F F Cs F Hg F F Cs F Hg F F Ag Br Ag Br Ag Br Ag Br Ag Br Ag Br Ag Br Ag Br Ag Br Ag Br Ag Br Ag Br Ag Br Ag Br Ag Br Ag Br Ag Br Ag Br Ag Br Ag Br Ag Br Ag Br Ag Br Ag Br Ag Br Ag Br Ag Br Ag Br Ag Br Ag Br Ag Br Ag Br Ag Br Ag Br Ag Br Ag Br Ag Br Ag Br Ag Br Ag Br", "substrate_atoms": 100, "positions_from_the_learned_potential_A": [[9.14, 9.14, 7.39], [2.28, 2.29, 7.18], [2.28, 2.29, 9.43], [9.14, 2.27, 9.48], [2.28, 0.0, 9.48], [9.14, 9.14, 11.77], [2.28, 2.28, 11.72], [2.29, 2.29, 14.0], [0.0, 2.29, 14.0], [2.29, 0.0, 14.0], [0.0, 0.0, 16.29], [2.29, 2.29, 16.29], [2.29, 2.29, 18.58], [0.0, 2.29, 18.58], [2.29, 0.0, 18.58], [0.0, 0.0, 20.86], [2.29, 2.29, 20.86], [2.29, 2.29, 23.15], [0.0, 2.29, 23.15], [2.29, 0.0, 23.15], [9.14, 0.0, 25.27], [2.31, 2.42, 25.47], [2.14, 2.4, 27.74], [8.94, 2.03, 27.53], [2.04, 0.2, 27.52], [9.14, 4.57, 7.39], [2.28, 6.86, 7.18], [2.28, 6.86, 9.43], [9.14, 6.85, 9.48], [2.28, 4.57, 9.48], [9.14, 4.57, 11.77], [2.28, 6.86, 11.72], [2.29, 6.86, 14.0], [0.0, 6.86, 14.0], [2.29, 4.57, 14.0], [0.0, 4.57, 16.29], [2.29, 6.86, 16.29], [2.29, 6.86, 18.58], [0.0, 6.86, 18.58], [2.29, 4.57, 18.58], [0.0, 4.57, 20.86], [2.29, 6.86, 20.86], [2.29, 6.86, 23.15], [0.0, 6.86, 23.15], [2.29, 4.57, 23.15], [9.14, 4.57, 25.41], [2.43, 6.84, 25.46], [2.4, 7.0, 27.74], [0.21, 7.09, 27.5], [2.16, 4.62, 27.8], [4.57, 9.14, 7.39], [6.85, 2.29, 7.18], [6.86, 2.29, 9.43], [4.57, 2.27, 9.48], [6.85, 0.0, 9.48], [4.57, 9.14, 11.77], [6.86, 2.28, 11.72], [6.86, 2.29, 14.0], [4.57, 2.29, 14.0], [6.86, 0.0, 14.0], [4.57, 0.0, 16.29], [6.86, 2.29, 16.29], [6.86, 2.29, 18.58], [4.57, 2.29, 18.58], [6.86, 0.0, 18.58], [4.57, 0.0, 20.86], [6.86, 2.29, 20.86], [6.86, 2.29, 23.15], [4.57, 2.29, 23.15], [6.86, 0.0, 23.15], [4.58, 9.14, 25.41], [6.72, 2.31, 25.46], [6.74, 2.15, 27.74], [4.53, 2.14, 27.81], [7.08, 8.94, 27.5], [4.57, 4.57, 7.39], [6.85, 6.86, 7.18], [6.86, 6.86, 9.43], [4.57, 6.85, 9.48], [6.85, 4.57, 9.48], [4.57, 4.57, 11.77], [6.86, 6.86, 11.72], [6.86, 6.86, 14.0], [4.57, 6.86, 14.0], [6.86, 4.57, 14.0], [4.57, 4.57, 16.29], [6.86, 6.86, 16.29], [6.86, 6.86, 18.58], [4.57, 6.86, 18.58], [6.86, 4.57, 18.58], [4.57, 4.57, 20.86], [6.86, 6.86, 20.86], [6.86, 6.86, 23.15], [4.57, 6.86, 23.15], [6.86, 4.57, 23.15], [4.57, 4.57, 25.43], [6.84, 6.7, 25.46], [7.0, 6.74, 27.74], [4.62, 6.98, 27.8], [7.02, 4.53, 27.82], [2.78, 8.23, 50.14], [3.69, 1.83, 50.42], [3.7, 1.84, 47.58], [2.78, 8.24, 47.38], [2.77, 8.23, 44.58], [3.69, 1.83, 44.58], [3.69, 1.83, 41.72], [2.77, 8.23, 41.72], [2.77, 8.23, 38.87], [3.69, 1.83, 38.87], [3.69, 1.83, 36.01], [2.77, 8.23, 36.01], [2.72, 8.23, 33.15], [3.72, 1.82, 33.16], [3.75, 1.83, 30.19], [2.72, 8.26, 30.37], [4.6, 4.58, 50.14], [5.52, 7.32, 50.42], [5.53, 7.32, 47.58], [4.61, 4.58, 47.38], [4.6, 4.57, 44.58], [5.52, 7.32, 44.58], [5.52, 7.32, 41.72], [4.6, 4.57, 41.72], [4.6, 4.57, 38.87], [5.52, 7.32, 38.87], [5.52, 7.32, 36.01], [4.6, 4.57, 36.01], [4.6, 4.59, 33.09], [5.49, 7.34, 33.16], [5.45, 7.33, 30.18], [4.6, 4.58, 30.31], [8.26, 6.41, 50.14], [0.03, 0.0, 50.42], [0.04, 0.01, 47.58], [8.27, 6.41, 47.38], [8.26, 6.4, 44.58], [0.03, 9.14, 44.58], [0.03, 9.14, 41.72], [8.26, 6.4, 41.72], [8.26, 6.4, 38.87], [0.03, 9.14, 38.87], [0.03, 9.14, 36.01], [8.26, 6.4, 36.01], [8.25, 6.47, 33.15], [0.03, 0.02, 33.22], [0.0, 9.13, 29.13], [8.29, 6.48, 30.37], [0.95, 2.75, 50.14], [1.86, 5.49, 50.42], [1.87, 5.5, 47.58], [0.96, 2.75, 47.38], [0.94, 2.74, 44.58], [1.86, 5.49, 44.58], [1.86, 5.49, 41.72], [0.94, 2.74, 41.72], [0.94, 2.74, 38.87], [1.86, 5.49, 38.87], [1.86, 5.49, 36.01], [0.94, 2.74, 36.01], [0.95, 2.71, 33.16], [1.84, 5.47, 33.17], [1.85, 5.43, 30.19], [0.92, 2.7, 30.37], [6.43, 0.92, 50.14], [7.35, 3.66, 50.42], [7.36, 3.67, 47.58], [6.44, 0.92, 47.38], [6.43, 0.91, 44.58], [7.35, 3.66, 44.58], [7.35, 3.66, 41.72], [6.43, 0.91, 41.72], [6.43, 0.91, 38.87], [7.35, 3.66, 38.87], [7.35, 3.66, 36.01], [6.43, 0.91, 36.01], [6.48, 0.94, 33.15], [7.36, 3.7, 33.16], [7.36, 3.74, 30.19], [6.5, 0.9, 30.37]], "relaxed_positions_A": [[9.14, 9.14, 7.39], [2.28, 2.29, 7.18], [2.28, 2.29, 9.43], [9.14, 2.27, 9.48], [2.28, 0.0, 9.48], [9.14, 9.14, 11.77], [2.28, 2.28, 11.72], [2.29, 2.29, 14.0], [0.0, 2.29, 14.0], [2.29, 0.0, 14.0], [0.0, 0.0, 16.29], [2.29, 2.29, 16.29], [2.29, 2.29, 18.58], [0.0, 2.29, 18.58], [2.29, 0.0, 18.58], [0.0, 0.0, 20.86], [2.29, 2.29, 20.86], [2.29, 2.29, 23.15], [0.0, 2.29, 23.15], [2.29, 0.0, 23.15], [9.15, 0.0, 25.22], [2.31, 2.46, 25.43], [2.12, 2.42, 27.72], [8.93, 2.05, 27.39], [2.05, 0.22, 27.39], [9.14, 4.57, 7.39], [2.28, 6.86, 7.18], [2.28, 6.86, 9.43], [9.14, 6.85, 9.48], [2.28, 4.57, 9.48], [9.14, 4.57, 11.77], [2.28, 6.86, 11.72], [2.29, 6.86, 14.0], [0.0, 6.86, 14.0], [2.29, 4.57, 14.0], [0.0, 4.57, 16.29], [2.29, 6.86, 16.29], [2.29, 6.86, 18.58], [0.0, 6.86, 18.58], [2.29, 4.57, 18.58], [0.0, 4.57, 20.86], [2.29, 6.86, 20.86], [2.29, 6.86, 23.15], [0.0, 6.86, 23.15], [2.29, 4.57, 23.15], [9.15, 4.57, 25.41], [2.46, 6.84, 25.43], [2.42, 7.03, 27.72], [0.22, 7.08, 27.37], [2.15, 4.66, 27.74], [4.57, 9.14, 7.39], [6.85, 2.29, 7.18], [6.86, 2.29, 9.43], [4.57, 2.27, 9.48], [6.85, 0.0, 9.48], [4.57, 9.14, 11.77], [6.86, 2.28, 11.72], [6.86, 2.29, 14.0], [4.57, 2.29, 14.0], [6.86, 0.0, 14.0], [4.57, 0.0, 16.29], [6.86, 2.29, 16.29], [6.86, 2.29, 18.58], [4.57, 2.29, 18.58], [6.86, 0.0, 18.58], [4.57, 0.0, 20.86], [6.86, 2.29, 20.86], [6.86, 2.29, 23.15], [4.57, 2.29, 23.15], [6.86, 0.0, 23.15], [4.57, 9.14, 25.41], [6.69, 2.31, 25.43], [6.73, 2.12, 27.72], [4.49, 2.13, 27.75], [7.08, 8.92, 27.38], [4.57, 4.57, 7.39], [6.85, 6.86, 7.18], [6.86, 6.86, 9.43], [4.57, 6.85, 9.48], [6.85, 4.57, 9.48], [4.57, 4.57, 11.77], [6.86, 6.86, 11.72], [6.86, 6.86, 14.0], [4.57, 6.86, 14.0], [6.86, 4.57, 14.0], [4.57, 4.57, 16.29], [6.86, 6.86, 16.29], [6.86, 6.86, 18.58], [4.57, 6.86, 18.58], [6.86, 4.57, 18.58], [4.57, 4.57, 20.86], [6.86, 6.86, 20.86], [6.86, 6.86, 23.15], [4.57, 6.86, 23.15], [6.86, 4.57, 23.15], [4.57, 4.57, 25.47], [6.84, 6.68, 25.43], [7.03, 6.73, 27.72], [4.66, 7.01, 27.74], [7.03, 4.49, 27.75], [2.77, 8.24, 50.01], [3.69, 1.84, 50.29], [3.7, 1.85, 47.45], [2.78, 8.25, 47.25], [2.77, 8.24, 44.45], [3.69, 1.84, 44.45], [3.69, 1.84, 41.59], [2.77, 8.24, 41.59], [2.77, 8.24, 38.74], [3.69, 1.84, 38.74], [3.69, 1.84, 35.88], [2.77, 8.24, 35.88], [2.72, 8.23, 33.08], [3.71, 1.81, 33.01], [3.8, 1.8, 30.16], [2.67, 8.23, 30.25], [4.6, 4.59, 50.01], [5.52, 7.33, 50.29], [5.52, 7.33, 47.45], [4.61, 4.59, 47.25], [4.6, 4.58, 44.45], [5.51, 7.33, 44.45], [5.51, 7.33, 41.59], [4.6, 4.58, 41.59], [4.6, 4.58, 38.74], [5.51, 7.33, 38.74], [5.51, 7.33, 35.88], [4.6, 4.58, 35.88], [4.6, 4.58, 33.01], [5.49, 7.36, 33.01], [5.39, 7.35, 30.15], [4.6, 4.58, 30.21], [8.26, 6.42, 50.01], [0.03, 0.01, 50.29], [0.04, 0.02, 47.45], [8.27, 6.42, 47.25], [8.26, 6.41, 44.45], [0.03, 9.15, 44.45], [0.03, 9.15, 41.59], [8.26, 6.41, 41.59], [8.26, 6.41, 38.74], [0.03, 9.15, 38.74], [0.03, 9.15, 35.88], [8.26, 6.41, 35.88], [8.25, 6.46, 33.07], [0.03, 0.01, 33.08], [0.0, 9.14, 28.95], [8.25, 6.52, 30.25], [0.94, 2.76, 50.01], [1.86, 5.5, 50.29], [1.87, 5.5, 47.45], [0.95, 2.76, 47.25], [0.94, 2.75, 44.45], [1.86, 5.5, 44.45], [1.86, 5.5, 41.59], [0.94, 2.75, 41.59], [0.94, 2.75, 38.74], [1.86, 5.5, 38.74], [1.86, 5.5, 35.88], [0.94, 2.75, 35.88], [0.95, 2.7, 33.08], [1.83, 5.47, 33.01], [1.83, 5.37, 30.16], [0.94, 2.65, 30.25], [6.43, 0.93, 50.01], [7.35, 3.67, 50.29], [7.35, 3.68, 47.45], [6.44, 0.93, 47.25], [6.43, 0.92, 44.45], [7.34, 3.67, 44.45], [7.34, 3.67, 41.59], [6.43, 0.92, 41.59], [6.43, 0.92, 38.74], [7.34, 3.67, 38.74], [7.34, 3.67, 35.88], [6.43, 0.92, 35.88], [6.48, 0.93, 33.08], [7.37, 3.7, 33.01], [7.37, 3.79, 30.15], [6.53, 0.92, 30.25]], "largest_force_eV_per_A": 0.064}, "notes_on_the_results": {"warnings": ["The interface has rearranged, moving an atom of Ag in AgBr by 1.2 Å. The work includes that, and another search could end elsewhere."]}, "run_times": ["structure search with the learned potential PET-MAD and D3 (180 atoms): 579 s on 16 vCPUs (AMD EPYC).", "r²SCAN+rVV10 potentials and edges of a bulk crystal in our DFT code, 2 runs (2 to 5 atoms): 5 s each on 16 vCPUs (AMD EPYC).", "HSE06 band edges of a bulk crystal in our DFT code, 2 runs (2 to 5 atoms): 5 s each on 16 vCPUs (AMD EPYC).", "r²SCAN+rVV10 relaxation of a slab in our DFT code, 5 runs (80 to 180 atoms): 78 to 656 s each on 16 vCPUs (AMD EPYC).", "r²SCAN+rVV10 single point of a slab in our DFT code, 5 runs (80 to 180 atoms): 21 to 231 s each on 16 vCPUs (AMD EPYC, Intel Xeon)."]}